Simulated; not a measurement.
{"film": "amorphous In–Zn oxide (In:Zn = 2:1)", "defect": "a doubly ionised oxygen vacancy", "series": "Oxygen vacancies in whole cells of amorphous In–Ga–Zn oxides, from film to film", "method": "Plane-wave PAW DFT in our DFT code, at the one k-point (¼, ¼, ¼) and at the film's own fixed lattice. r²SCAN found the structures, with the middle of a smooth cutoff at 330 eV in the searches and then at 540 eV. HSE06, DD-PBE0 and HISS are single points at those structures, at 510 eV. DD-PBE0 has 1/ε∞ = 0.246 of exact exchange, by the film's calculated ε∞, and HISS is a double range-separated hybrid. An even number of electrons was relaxed without spin, and then tested for a lower magnetic state in r²SCAN, but not in the hybrids. \"HSE06, relaxed\" has each structure converged again in HSE06. The search alone was at the k-point (½, ½, ½). A site is named by the metals about its O in the perfect film. A vacancy's site is the O's place that is left over when all O are matched to those by the least movement. The vacancy was relaxed at every O, and again with each near O halfway into it. Further starts came from a learned potential, which relaxed nine hard shakes at every O, and annealed the 16 lowest sites for 16 ps at up to 900 K. The neutral vacancy was relaxed at every O and about the lowest ionised forms, with metals drawn together, but had no anneal of its own, which may raise the level. A neutral form counts only if it keeps its electrons, though one that gives them to the conduction band may lie lower. A minimum or a hop wasn't kept if its atoms that move over 0.5 Å (16 or more, for a neutral form) form a chain across the cell, and so join their own images. A glass can relax for good when it's disturbed. So at low or limiting minima the defect was undone and the film relaxed, and any gain of over 0.05 eV was added back there, and at each minimum that is nearer to that film than to the first. That test can miss a gain, so a low site may still owe some of its depth to one. It can also find a gain that a form hadn't taken, which puts that form too high. A vacancy's O was put back in its own place and in other holes, 24 of them for the lowest sites. Hops between those minima were then tried in rounds, the likeliest to carry the flow first, by nudged elastic bands, and each saddle was converged and relaxed down both sides. It gets the lesser of their gains, and lies no lower than either. A converged elastic band also joins its own ends, at its top, and a low one that failed to was run longer, with twice the images. A band can step over a narrow saddle or a gain, or pass through a minimum or a hop that spans the cell, and so may join its ends too low. A minimum's chain across the cell was counted from the first film. But once the search had ended, up to two refused minima of charge +2 were tested further, if they lay over 0.05 eV under the lowest and had no chain as counted from a film that had relaxed for good. Each was kept if it stayed that low after more tests for a gain, and also after allowing for its change against plain vacancies in a cell four times as large. A gain that those tests found was also added back at any kept minimum that is nearer to its film than to every earlier one. The long-range barrier is the top of the lowest way that was found from a site to its own periodic image, over the cell's lowest site, without the zero-point energy. The diffusivity D is that of one defect in equilibrium on the whole periodic network, as the mean of three axes. The search aims at the lowest way in any direction, so D is often that of one channel, which repeats from cell to cell. Rates are from harmonic transition-state theory with quantum modes and no thermal expansion, times Skodje and Truhlar's tunnelling factor for a parabolic barrier. A prefactor is one saddle's rate divided by exp(−barrier/kT), so it includes the zero-point energy, which the barrier leaves out. Every method's rate has r²SCAN's prefactor, in which any other mode within 15 cm⁻¹ of zero counts as 15. The modes are the whole cell's, at the search's settings. A site's share of the time includes its vibrations' free energy, and a rate from the lowest site counts only for that site's share. Only the sites and saddles that matter most were converged at 540 eV, and have their own hybrids and modes. The rest keep the search's energies, moved as those moved on average, though a hybrid can reorder them by a few tenths of an eV. A linear fit of ours, of the hybrids' energies to interatomic distances, then picked any further minima of charge +2 that a hybrid might put under the lowest, and up to three of those were converged too. One was passed over if it lay in another relaxed film, or if its own or a neighbour's undoing showed a gain in r²SCAN, or by that fit one of over half its depth in a hybrid. No value is the fit's. It also picked saddles to converge, where their assumed heights made a hybrid's way across seem too low or too high. A step's free energy is never taken as lower than that of either end. Where unconverged minima more than halved D in that way, the weightiest were converged too. A missed hop would make D too low, and a missed deeper site too high. A real film also has rarer and deeper sites than one cell, and other defects that trap, so fewer defects should move more slowly there. A formation energy has the Fermi level at the same method's conduction edge, with the atoms at rest, counts O from ½O₂ and H from ½H₂, and has Kumagai and Oba's correction for a charge's images, as the mean over the cell's converged structures at that charge. The level is the Fermi level at which the lowest forms that were found at the two charges tie, wherever they lie in the cell. It's counted from that edge, so one in the gap is negative. D is the vacancy's, as the net flow of O that it carries, and not a tracer's. D at the edge is for the Fermi level at the conduction edge, if the ionised vacancy freely becomes the cell's lowest neutral one, which is assumed not to move. That one's hops would raise it, and a lower neutral form would lower it. It leaves out the charge +1, and the change in vibrations between those two. In, Ga and Zn count as bonded to O within 2.65, 2.35 and 2.5 Å, and to H within 2.45, 2.2 and 2.25. A bond to O is broken or made if it passes that by 0.15 Å on both sides.", "film's_making": "The film is modelled by 8 cubic, periodic and stoichiometric cells of 168 atoms, with no surface and no hydrogen of their own. A learned potential cooled each from a melt, at 30 K/ps from 1,900 to 700 K, at no pressure. Most compositions were cooled more slowly, but those like this one then tend to crystallise. r²SCAN relaxed the cells to zero pressure, though a cube keeps a shear stress of about 1 GPa, and aged them: it put a vacancy (neutral, and +2) or a proton at each O, or a hydride beside each metal atom, relaxed, undid that and relaxed again, and kept any form that was over 0.04 eV lower with no O–O or metal–metal bond. A wider search can still find lower ones. A sputtered or ALD film isn't made so, and its structure may differ.", "known_errors": "An ionised vacancy's change fills much of so small a cell, so one cell's figures are rough. In six cells of different compositions, r²SCAN's search went on with more starts at every O, about 65% more hops and a longer anneal at 1,000 K. That found a lower way across in three, by 0.10 to 0.32 eV, and moved the barrier by 0.13 eV (root mean square; 9%) and D at 300 °C by 0.9 of a decade. In 12 cells the lowest site and the two weightiest saddles were converged again in a cell eight times as large, in r²SCAN at the lower cutoff and with no new search. The heights of 19 saddles moved by 0.27 eV (root mean square; 19% of the mean barrier), and by up to 0.8, while 5 didn't converge. None of those cells was of lowered density. A minimum that is nearer to several relaxed films than to the first takes the greatest of their gains, which may be too much. At the search's own sites every method takes r²SCAN's gain, which the lowest has in about a third of the cells. Some of a site's depth in a hybrid may be a gain of the film's that r²SCAN lacks. The remaining tests were of single hops in such films. At the full cutoff and with opposite finite differences, 12 hops' r²SCAN prefactors moved by 0.08 of a decade (root mean square; 20%), but the harmonic approximation itself wasn't tested. At the same structures, 31 r²SCAN barriers differed in VASP by 0.05 eV (root mean square; 6%). Against the RPA at the same structures, 36 barriers of defects with H were on average 12% lower in r²SCAN, and 7 to 8% in HSE06 and DD-PBE0, while HISS's scattered by 12%. For 24 of bare vacancies, the root mean square difference was 5% in HSE06 and DD-PBE0, 10% in r²SCAN and 14% in HISS.", "lab_check": "We found no measured barrier or rate that is known to be this defect's, so these values are unchecked. Models of films' anneals and transistors' drift that were built on like calculations have missed their tests against measurements.", "cell": {"name": "cell 4", "atoms": "In48 Zn24 O96", "side_Å": 13.02, "film's_density_g/cm³": 6.48, "defects_per_cm³": "5e+20"}, "search": "668 relaxations and 615 tried hops gave 522 minima and 310 saddles that were kept. Of those, 7 sites and 3 tops were converged at 540 eV and kept, which in r²SCAN at 300 °C have 98% of the defect's time and 92% of the resistance. The main ones are given.", "lowest_sites": [{"site": "O 124 (In2Zn)", "film's_change": {"furthest_move": "In by 1.16 Å", "move_over_0.5_Å": "2 In, 1 O and 1 Zn", "bonds_broken": "2 In–O", "bonds_made": "3 In–O and 1 Zn–O"}, "over_the_lowest_eV": {"r²SCAN": 0.0, "HSE06": 0.07, "DD-PBE0": 0.07, "HISS": 0.26, "HSE06, relaxed": 0.07}, "share_of_the_defect's_time_in_r²SCAN": {"100 °C": "50%", "400 °C": "36%"}}, {"site": "O 78 (In3)", "film's_change": {"furthest_move": "O by 1.49 Å", "move_over_0.5_Å": "3 O, 1 Zn and 1 In", "bonds_broken": "2 In–O and 2 Zn–O", "bonds_made": "1 In–O and 1 Zn–O"}, "over_the_lowest_eV": {"r²SCAN": 0.03, "HSE06": 0.0, "DD-PBE0": 0.0, "HISS": 0.0, "HSE06, relaxed": 0.0}, "share_of_the_defect's_time_in_r²SCAN": {"100 °C": "1%", "400 °C": "1%"}}, {"site": "O 124 (In2Zn)", "film's_change": {"furthest_move": "In by 1.16 Å", "move_over_0.5_Å": "2 In, 1 O and 2 Zn", "bonds_broken": "2 In–O and 1 Zn–O", "bonds_made": "3 In–O and 2 Zn–O"}, "over_the_lowest_eV": {"r²SCAN": 0.04, "HSE06": 0.14, "DD-PBE0": 0.13, "HISS": 0.36, "HSE06, relaxed": 0.13}, "share_of_the_defect's_time_in_r²SCAN": {"100 °C": "48%", "400 °C": "53%"}}], "lowest_way_across_in_r²SCAN": {"steps": 10, "sites": "O 143 (In4), O 135 (In2Zn2), O 123 (In2Zn2), O 78 (In3), O 124 (In2Zn), O 94 (In2Zn2), O 143 (In4)"}, "limiting_steps": [{"step": "one O shifts, by under 1.5 Å", "top": "a saddle", "sites": ["In4Zn", "In4"], "O_moves_Å": 1.07, "film's_change": {"furthest_move": "O by 1.07 Å", "move_over_0.5_Å": "1 O", "bonds_broken": "1 In–O", "bonds_made": "1 In–O"}, "moving_O's_metals": "In at 2.07 Å (5 O), In at 2.10 Å (5 O), In at 2.48 Å (6 O)", "atoms_within_3.5_Å_of_the_moving_O_xyz": "O 0.00 0.00 0.00; In -1.98 -0.61 0.00; In 0.42 1.62 -1.26; In 2.38 -0.61 0.33; O 2.16 1.50 0.03; In 0.98 1.54 1.94; O 1.55 -0.53 2.30; O -1.70 -2.65 0.01; Zn -0.28 -0.88 3.04; Zn -0.69 -0.87 -3.02; O -1.50 2.49 -1.39; O -2.38 -0.52 -2.11; In 0.21 -3.19 -0.62; O 0.61 0.65 -3.15; O -2.25 -0.63 2.38; O 1.98 -2.71 0.38; O -0.65 3.01 1.59", "imaginary_wavenumber_cm⁻¹": 71, "over_the_lowest_site_eV": {"r²SCAN": 1.18, "HSE06": 1.24, "DD-PBE0": 1.25, "HISS": 1.5, "HSE06, relaxed": 1.23}, "prefactor_from_r²SCAN's_lowest_site_THz": {"100 °C": 17.0, "200 °C": 18.0, "300 °C": 19.0, "400 °C": 19.0}, "share_of_the_network's_resistance_in_r²SCAN": {"100 °C": "96%", "400 °C": "78%"}, "sets_the_barrier_in": ["r²SCAN", "HSE06", "DD-PBE0", "HISS", "HSE06, relaxed"]}, {"step": "O moves into the vacancy", "top": "a saddle", "sites": ["In2Zn2", "In4Zn"], "O_moves_Å": 1.94, "film's_change": {"furthest_move": "O by 2.68 Å", "move_over_0.5_Å": "3 O, 2 Zn and 1 In", "bonds_broken": "3 In–O and 2 Zn–O", "bonds_made": "1 In–O and 2 Zn–O"}, "moving_O's_metals": "Zn at 1.93 Å (4 O), In at 2.04 Å (6 O), Zn at 2.23 Å (4 O), Zn at 2.29 Å (4 O)", "atoms_within_3.5_Å_of_the_moving_O_xyz": "O 0.00 0.00 0.00; Zn 0.86 0.75 -1.55; In 0.33 -1.66 1.14; Zn 1.65 1.08 1.03; Zn -1.63 1.48 0.64; O -0.01 2.11 1.55; O 1.81 2.25 -0.61; O -0.77 -0.78 2.81; O -3.01 0.05 0.55; O -0.63 1.59 -2.55; O 2.57 -0.57 1.65; O 2.06 -0.58 -2.34; O -1.59 -2.74 0.40; O 1.12 -3.09 -0.26; O -1.44 -1.99 -2.46", "imaginary_wavenumber_cm⁻¹": 41, "over_the_lowest_site_eV": {"r²SCAN": 1.33, "HSE06": 1.39, "DD-PBE0": 1.39, "HISS": 1.67}, "prefactor_from_r²SCAN's_lowest_site_THz": {"100 °C": 33.0, "200 °C": 34.0, "300 °C": 34.0, "400 °C": 34.0}, "share_of_the_network's_resistance_in_r²SCAN": {"100 °C": "2%", "400 °C": "10%"}, "notes": ["Here, a run in relaxed HSE06 failed."]}, {"step": "O moves into the vacancy", "top": "a saddle", "sites": ["In2Zn2", "In3Zn"], "O_moves_Å": 1.92, "film's_change": {"furthest_move": "O by 1.92 Å", "move_over_0.5_Å": "3 O", "bonds_broken": "2 In–O and 1 Zn–O", "bonds_made": "1 In–O and 1 Zn–O"}, "moving_O's_metals": "Zn at 1.86 Å (4 O), In at 2.11 Å (6 O), In at 2.49 Å (6 O)", "atoms_within_3.5_Å_of_the_moving_O_xyz": "O 0.00 0.00 0.00; Zn -1.43 0.10 -1.19; In 2.02 0.31 0.48; In 0.01 -1.55 1.95; O 1.04 0.35 2.42; O -1.78 -0.44 1.99; O 1.92 -1.98 0.93; In -0.74 1.62 2.32; Zn 1.62 -2.17 -1.12; O 2.58 -0.52 -1.45; O -2.08 -1.49 -2.12; O -1.53 1.26 -2.84", "imaginary_wavenumber_cm⁻¹": 139, "over_the_lowest_site_eV": {"r²SCAN": 1.43, "HSE06": 1.44, "DD-PBE0": 1.44, "HISS": 1.59, "HSE06, relaxed": 1.43}, "prefactor_from_r²SCAN's_lowest_site_THz": {"100 °C": 1.4, "200 °C": 1.6, "300 °C": 1.7, "400 °C": 1.8}, "share_of_the_network's_resistance_in_r²SCAN": {"100 °C": "0%", "400 °C": "0%"}}], "long-range_barrier_eV": {"r²SCAN": 1.18, "HSE06": 1.24, "DD-PBE0": 1.25, "HISS": 1.5, "HSE06, relaxed": 1.23}, "its_range_across_methods": {"eV": 0.32, "percent_of_their_mean": 25}, "that_barrier_plus_the_lowest_site's_formation_energy_eV": {"r²SCAN": 2.24, "HSE06": 2.37, "DD-PBE0": 2.96, "HISS": 3.44, "HSE06, relaxed": 2.46}, "plainly_relaxed_vacancies_over_the_lowest_site_in_r²SCAN_eV": {"least": 0.0, "median": 1.45}, "level_(+2/0)_between_the_lowest_forms,_from_the_conduction_edge_eV": {"r²SCAN": 0.79, "HSE06": 0.67, "DD-PBE0": 0.38, "HISS": 0.47, "HSE06, relaxed": 0.63}, "diffusivity": {"100 °C": {"log10_of_D_in_cm²/s": {"r²SCAN": -16.8, "HSE06": -16.6, "DD-PBE0": -16.7, "HISS": -19.5, "HSE06, relaxed": -16.6}, "range_in_decades": 3.0, "log10_of_D_at_the_edge": "the same"}, "200 °C": {"log10_of_D_in_cm²/s": {"r²SCAN": -13.5, "HSE06": -13.3, "DD-PBE0": -13.3, "HISS": -15.4, "HSE06, relaxed": -13.3}, "range_in_decades": 2.1, "log10_of_D_at_the_edge": "the same"}, "300 °C": {"log10_of_D_in_cm²/s": {"r²SCAN": -11.3, "HSE06": -11.2, "DD-PBE0": -11.2, "HISS": -12.7, "HSE06, relaxed": -11.1}, "range_in_decades": 1.6, "log10_of_D_at_the_edge": "the same"}, "400 °C": {"log10_of_D_in_cm²/s": {"r²SCAN": -9.8, "HSE06": -9.7, "DD-PBE0": -9.7, "HISS": -10.9, "HSE06, relaxed": -9.6}, "range_in_decades": 1.2, "log10_of_D_at_the_edge": "the same"}}, "Arrhenius_fit_of_D": {"activation_energy_eV": {"r²SCAN": 1.17, "HSE06": 1.16, "DD-PBE0": 1.16, "HISS": 1.44, "HSE06, relaxed": 1.15}, "log10_of_D0_in_cm²/s": {"r²SCAN": -1.0, "HSE06": -1.0, "DD-PBE0": -1.0, "HISS": -0.1, "HSE06, relaxed": -1.0}}, "notes": ["The defect was undone at 27 minima of charge +2, and the film gained under 0.05 eV at each.", "At 1 of the converged sites and tops the run in relaxed HSE06 failed or moved away, so the HSE06 single point stands in, plus the others' mean change on relaxing."], "run_times": ["rough r²SCAN relaxations of a search, in our DFT code (168 atoms): 27 s on 8 vCPUs (AMD EPYC).", "rough r²SCAN searches for saddles, from guesses or nudged elastic bands, with their descents, in our DFT code, 205 runs (167 atoms): 23 to 148 s each on one H200.", "rough r²SCAN relaxations of a search, in our DFT code, 117 runs (168 atoms): 8 to 30 s each on one H200.", "rough r²SCAN nudged elastic bands with twice the images, and their saddles and descents, in our DFT code (167 atoms): 29 s on one H200.", "r²SCAN relaxation and single point, in our DFT code, 7 runs (167 atoms): 11 to 17 s each on one H200.", "single points in HSE06, DD-PBE0, HISS, with the search for lower states, in our DFT code, 10 runs (167 atoms): 36 to 48 s each on one H200.", "HSE06 relaxation and single point, in our DFT code, 7 runs (167 atoms): 19 to 30 s each on one H200.", "the whole cell's rough r²SCAN force constants, by finite differences, in our DFT code, 10 runs (167 atoms): 109 to 149 s each on one H200.", "r²SCAN saddle search and single point, in our DFT code, 3 runs (167 atoms): 12 to 19 s each on one H200.", "HSE06 saddle search and single point, in our DFT code, 2 runs (167 atoms): 26 to 30 s each on one H200.", "the molecule O₂ in each method, in our DFT code (2 atoms): 246 s on 8 vCPUs (AMD EPYC)."]}